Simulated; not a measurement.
{"material": "amorphous La₆₀Si₄₀ oxide", "family": "silicate, aluminate and oxynitride glasses", "design": {"Al": 0, "Mg": 0, "Sr": 0, "La": 60, "Y": 0, "Sc": 0, "Ta": 0, "Ti": 0, "nitrogen": 0}, "nominal_atomic_percent": {"La": 22.22, "Si": 14.81, "O": 62.96}, "method": "One small cell of this glass, which a learned potential quenched from the melt. r²SCAN in the DFT code relaxed the atoms without spin, in a cell whose volume the potential had set, and HSE06 was run on the result. A gap lies between a cell's highest filled and lowest empty levels at Γ, so tail and defect states count. The formation energy is from the elements' crystals and O₂ and N₂ molecules, with no correction. The quench is many orders of magnitude faster than any real melt's, and the glass has no hydrogen or pores, so a deposited film may be denser or lighter. This composition may crystallise or unmix when it is really melted.", "check_against_measurements": "None of these values has been checked against measurements.", "atoms_in_the_cell": {"La": 18, "O": 51, "Si": 12}, "shows_crystalline_order": false, "formation_energy_ev_per_atom": -3.424, "r2scan_gap_ev": 4.565, "hse06_gap_ev": 5.708, "relaxation": {"converged": true, "steps": 12, "energy_change_ev": -0.189, "largest_force_left_ev_per_angstrom": 0.051}, "structure_from_the_learned_potential": {"cubic_cell_side_angstrom": 10.687, "positions_angstrom": {"La": [[2.39, 4.361, 5.603], [0.085, 1.047, 4.043], [7.89, 2.17, 2.062], [9.765, 4.187, 7.393], [3.921, 4.792, 10.433], [9.951, 8.399, 2.427], [10.065, 4.747, 3.614], [6.116, 3.994, 6.676], [0.769, 8.386, 6.106], [1.585, 9.709, 10.399], [4.094, 1.112, 4.853], [2.725, 6.956, 2.503], [8.26, 7.22, 9.41], [0.403, 2.842, 0.093], [6.508, 6.567, 2.287], [8.988, 0.598, 8.799], [5.06, 0.938, 0.142], [6.373, 9.379, 7.212]], "O": [[8.064, 4.938, 5.67], [8.315, 9.198, 8.547], [5.98, 8.023, 9.194], [2.782, 0.941, 1.2], [0.247, 3.624, 5.467], [6.705, 4.029, 2.999], [0.423, 10.091, 7.852], [0.002, 0.657, 10.458], [3.772, 2.522, 6.799], [2.669, 8.473, 4.656], [5.235, 0.897, 8.356], [8.141, 2.49, 7.064], [2.251, 2.128, 3.577], [2.023, 6.146, 0.268], [1.418, 8.723, 1.757], [6.213, 1.856, 5.457], [3.465, 7.423, 9.004], [1.478, 5.681, 3.955], [4.552, 3.947, 4.626], [6.224, 0.024, 2.106], [2.616, 0.611, 8.291], [8.068, 0.052, 6.308], [7.458, 0.278, 10.668], [1.611, 0.73, 5.889], [3.618, 2.649, 9.503], [10.551, 9.432, 4.346], [10.631, 5.075, 9.664], [7.556, 5.5, 0.409], [4.85, 7.369, 3.815], [4.058, 9.523, 10.401], [4.971, 9.704, 5.209], [7.666, 8.449, 1.163], [4.536, 2.442, 2.473], [4.722, 7.102, 0.644], [9.825, 6.64, 6.368], [8.658, 3.039, 10.415], [7.251, 7.376, 6.401], [7.533, 4.737, 8.637], [10.436, 6.043, 1.558], [4.314, 5.237, 7.767], [0.37, 2.092, 7.981], [4.485, 5.077, 2.18], [2.386, 3.543, 1.259], [8.847, 10.553, 2.194], [10.11, 2.808, 2.274], [2.099, 6.391, 6.945], [6.082, 3.372, 10.607], [10.547, 7.698, 10.219], [4.387, 7.633, 6.524], [8.615, 1.907, 4.421], [8.546, 6.85, 3.967]], "Si": [[3.843, 1.722, 8.206], [7.518, 10.067, 1.351], [2.877, 2.268, 2.087], [3.567, 6.659, 7.565], [4.62, 8.064, 10.034], [5.093, 3.907, 3.098], [0.418, 6.239, 0.054], [4.228, 8.278, 4.996], [1.205, 0.783, 7.453], [8.363, 6.561, 5.6], [7.78, 1.528, 5.763], [7.46, 4.14, 10.177]]}}, "structure_relaxed_by_dft": {"cubic_cell_side_angstrom": 10.687, "positions_angstrom": {"La": [[2.317, 4.396, 5.779], [10.677, 0.903, 4.016], [7.857, 2.253, 2.082], [9.667, 4.238, 7.454], [3.969, 4.759, 10.478], [9.95, 8.314, 2.41], [10.202, 4.66, 3.555], [6.03, 3.989, 6.747], [0.631, 8.358, 6.214], [1.629, 9.651, 10.406], [4.006, 1.149, 4.877], [2.651, 6.939, 2.51], [8.221, 7.299, 9.57], [0.402, 2.752, 0.022], [6.492, 6.539, 2.338], [9.003, 0.538, 8.767], [5.101, 0.906, 0.17], [6.48, 9.372, 7.031]], "O": [[7.884, 4.962, 5.741], [8.473, 9.061, 8.336], [6.045, 8.22, 9.096], [2.753, 0.99, 1.079], [0.2, 3.705, 5.557], [6.613, 4.036, 3.077], [0.434, 10.129, 7.84], [0.003, 0.549, 10.427], [3.8, 2.515, 6.842], [2.543, 8.347, 4.729], [5.244, 0.808, 8.36], [8.053, 2.554, 7.087], [2.153, 2.006, 3.508], [2.128, 6.253, 0.114], [1.4, 8.776, 1.801], [6.202, 1.834, 5.443], [3.498, 7.711, 8.896], [1.56, 5.591, 4.016], [4.448, 3.953, 4.665], [6.335, 0.145, 2.145], [2.616, 0.633, 8.318], [8.202, 0.15, 6.263], [7.495, 0.163, 10.632], [1.592, 0.81, 5.888], [3.721, 2.641, 9.508], [10.474, 9.334, 4.387], [10.654, 5.093, 9.667], [7.732, 5.395, 0.589], [4.779, 7.498, 3.716], [4.14, 9.468, 10.629], [4.781, 9.724, 5.262], [7.659, 8.454, 1.245], [4.465, 2.472, 2.47], [4.928, 6.965, 0.421], [9.717, 6.589, 6.34], [8.701, 3.008, 10.273], [7.209, 7.559, 5.884], [7.443, 4.846, 8.742], [0.028, 6.019, 1.599], [4.25, 5.302, 7.937], [0.367, 2.114, 8.013], [4.452, 5.118, 2.22], [2.312, 3.578, 1.277], [8.925, 10.554, 2.209], [10.109, 2.703, 2.208], [2.054, 6.449, 7.051], [6.168, 3.339, 0.04], [10.54, 7.696, 10.298], [4.422, 7.47, 6.421], [8.638, 2.046, 4.429], [8.649, 6.618, 3.828]], "Si": [[3.887, 1.68, 8.227], [7.58, 10.09, 1.393], [2.813, 2.263, 2.055], [3.549, 6.727, 7.595], [4.71, 8.11, 9.979], [5.008, 3.921, 3.149], [0.504, 6.237, 0.029], [4.125, 8.261, 4.985], [1.213, 0.822, 7.461], [8.326, 6.517, 5.463], [7.786, 1.611, 5.747], [7.509, 4.141, 10.234]]}}, "run_times": ["a learned potential's quench at 7 K/ps in LAMMPS, 4 melts to a run, 4 runs (397 to 402 atoms): 2,289 to 2,707 s each on 4 vCPUs (Intel Xeon).", "a learned potential's quench of 6 small cells in LAMMPS (81 atoms): 216 s on 4 vCPUs (AMD EPYC).", "r²SCAN relaxation, 6 runs (81 atoms): 46 to 167 s each on 16 vCPUs (AMD EPYC, Intel Xeon).", "r²SCAN single point, 6 runs (81 atoms): 10 to 16 s each on 16 vCPUs (AMD EPYC, Intel Xeon).", "HSE06 single point, 6 runs (81 atoms): 19 to 30 s each on 16 vCPUs (AMD EPYC, Intel Xeon)."]}